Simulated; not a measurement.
{"material": "amorphous Sb₁₈Si₁₁S₇₁", "family": "chalcogenide glasses", "design": {"Ge": 0, "As": 0, "Sb": 18, "Si": 11, "Ga": 0, "chalcogens": {"S": 100}}, "nominal_atomic_percent": {"Sb": 18, "Si": 11, "S": 71.0}, "method": "One small cell of this glass. Two learned potentials were used, both NEPs fitted to r²SCAN-D3. The second is the first, fitted further with 1,739 structures of Sb with S, Se or Te. The second quenched this cell from the melt, at the density of its own larger glasses. The first's quench, which is also among the runs, only gave the glass's own record its density. r²SCAN-D3 in the DFT code relaxed the atoms without spin, with the volume held, and HSE06 was run on the result. A gap lies between a cell's highest filled and lowest empty levels at Γ. The gap without tail states leaves about four orbitals per hundred atoms out of each band. The formation energy is from the elements' crystals, with no correction. The quench is many orders of magnitude faster than any real melt's, and the glass has no hydrogen or pores, so a deposited film may be denser or lighter. This composition may crystallise or unmix when it is really melted. The potentials' structures are approximate, which can leave the gaps a little too narrow, and the second's haven't been compared with measurements. No glass with Sb and without Ge was compared with measurements.", "check_against_measurements": "None of these values has been checked against measurements.", "atoms_in_the_cell": {"S": 55, "Sb": 14, "Si": 8}, "shows_crystalline_order": false, "formation_energy_ev_per_atom": -0.293, "r2scan_gap_ev": null, "r2scan_gap_without_tail_states_ev": 2.438, "hse06_gap_ev": null, "hse06_gap_without_tail_states_ev": 3.051, "relaxation": {"converged": true, "largest_force_left_ev_per_angstrom": 0.013}, "structure_from_the_learned_potential": {"cubic_cell_side_angstrom": 12.988, "positions_angstrom": {"S": [[3.511, 3.47, 4.644], [11.112, 10.212, 4.28], [12.424, 5.17, 1.939], [7.643, 11.631, 5.08], [7.734, 4.082, 0.243], [5.4, 7.515, 6.986], [0.282, 8.852, 11.602], [8.586, 4.641, 6.365], [10.22, 5.936, 12.341], [9.185, 12.033, 1.57], [6.39, 1.796, 6.126], [7.337, 5.748, 10.157], [8.18, 2.718, 3.516], [10.421, 7.602, 9.226], [2.067, 7.497, 2.489], [1.825, 11.93, 5.09], [3.181, 8.953, 9.248], [8.235, 8.474, 3.638], [1.967, 3.681, 3.369], [2.195, 5.945, 7.447], [11.319, 2.686, 10.281], [3.367, 11.461, 12.658], [3.756, 0.563, 2.217], [3.175, 1.777, 11.925], [5.928, 10.586, 2.08], [4.792, 10.959, 7.097], [9.958, 9.366, 12.253], [12.89, 1.502, 1.773], [9.977, 4.06, 9.563], [2.093, 12.334, 9.233], [12.714, 12.509, 2.252], [9.659, 1.362, 6.545], [7.17, 9.354, 9.858], [6.3, 0.53, 12.726], [9.786, 11.359, 9.143], [8.889, 12.498, 10.611], [7.113, 7.494, 0.017], [10.872, 2.194, 12.252], [11.804, 11.432, 9.539], [12.985, 5.734, 10.202], [10.56, 10.074, 6.244], [11.013, 6.632, 4.774], [2.864, 4.164, 1.578], [1.546, 2.821, 8.896], [9.897, 3.84, 3.254], [5.679, 4.169, 0.386], [12.806, 1.633, 12.7], [1.158, 0.626, 5.99], [0.401, 8.674, 2.751], [2.451, 8.759, 5.747], [4.809, 4.101, 7.91], [1.181, 10.302, 6.241], [4.369, 5.375, 4.656], [7.62, 6.511, 3.677], [3.319, 5.094, 10.813]], "Sb": [[2.903, 1.088, 7.724], [5.849, 7.566, 10.89], [7.881, 10.611, 11.9], [1.362, 5.949, 0.69], [4.237, 11.185, 9.515], [6.901, 12.849, 2.124], [12.84, 8.045, 9.32], [7.696, 12.959, 7.154], [11.334, 7.322, 2.382], [10.541, 12.541, 3.552], [4.982, 3.244, 11.177], [11.878, 10.834, 11.971], [8.178, 9.41, 5.994], [3.534, 11.093, 2.105]], "Si": [[2.891, 4.453, 8.832], [8.135, 5.876, 12.113], [8.236, 2.674, 5.648], [4.205, 5.791, 6.75], [10.873, 5.868, 10.342], [4.208, 0.389, 0.124], [3.922, 9.037, 7.251], [9.304, 5.442, 4.541]]}}, "structure_relaxed_by_dft": {"cubic_cell_side_angstrom": 12.988, "positions_angstrom": {"S": [[3.764, 3.589, 4.139], [11.386, 11.021, 3.976], [12.548, 5.709, 1.616], [7.955, 12.24, 5.213], [7.465, 3.647, 0.462], [5.492, 7.262, 7.212], [0.098, 8.695, 11.526], [9.549, 5.146, 6.562], [9.97, 5.604, 12.558], [8.965, 12.425, 1.333], [7.582, 2.227, 7.037], [6.806, 5.6, 10.675], [8.332, 3.388, 3.883], [9.982, 7.302, 9.441], [2.374, 7.626, 2.422], [1.876, 11.753, 4.953], [3.114, 8.746, 9.363], [8.686, 8.978, 3.591], [1.994, 3.823, 3.187], [2.186, 5.808, 7.489], [10.732, 2.292, 9.571], [3.285, 11.054, 12.817], [3.51, 0.512, 2.077], [3.076, 1.382, 11.638], [5.949, 10.819, 2.57], [5.079, 10.759, 7.48], [9.837, 9.231, 12.372], [12.238, 2.179, 1.159], [9.342, 3.827, 9.68], [1.846, 11.975, 9.099], [12.545, 0.336, 2.08], [10.776, 1.9, 6.029], [6.462, 9.159, 10.579], [6.092, 0.263, 12.727], [9.139, 10.571, 9.247], [8.249, 11.967, 10.47], [7.006, 7.18, 0.649], [10.827, 1.232, 11.3], [11.172, 10.916, 9.262], [12.571, 5.351, 10.29], [10.945, 10.74, 5.954], [11.616, 7.151, 4.722], [2.421, 4.008, 1.164], [1.415, 2.579, 8.608], [10.08, 4.336, 3.229], [5.391, 3.82, 0.636], [12.623, 1.899, 12.193], [1.115, 0.357, 5.948], [0.851, 9.009, 2.255], [2.893, 8.709, 5.701], [4.718, 3.799, 7.72], [1.287, 9.954, 5.925], [4.54, 5.467, 4.638], [8.06, 7.077, 4.107], [3.206, 4.725, 10.719]], "Sb": [[2.789, 0.734, 7.736], [5.388, 7.338, 11.755], [7.692, 10.42, 12.395], [1.63, 6.254, 0.481], [4.054, 11.004, 9.776], [6.736, 0.141, 2.151], [12.408, 7.68, 9.359], [9.187, 0.34, 7.121], [11.643, 7.845, 2.312], [10.366, 0.191, 3.246], [4.963, 3.022, 11.316], [11.678, 10.672, 11.742], [8.565, 9.926, 5.845], [3.535, 11.031, 2.34]], "Si": [[2.834, 4.149, 8.696], [7.847, 5.55, 12.544], [9.073, 3.182, 5.892], [4.182, 5.625, 6.735], [10.465, 5.509, 10.473], [3.967, 0.085, 0.025], [4.107, 8.889, 7.481], [9.878, 5.985, 4.623]]}}, "notes_on_the_results": {"why_null": "Values of r2scan_gap_ev and hse06_gap_ev that aren't known to be sound are left out."}, "run_times": ["the first learned potential's quench at 0.5 K/ps in LAMMPS, 4 melts to a run, 4 runs (400 atoms): 5,468 to 6,046 s each on 4 vCPUs (AMD EPYC).", "the second learned potential's quench at 0.5 K/ps in LAMMPS, 16 melts to a run: 6,981 s on 16 vCPUs (AMD EPYC).", "the second learned potential's quench of small cells in LAMMPS, 6 cells to a run: 140 s on 8 vCPUs (AMD EPYC).", "r²SCAN-D3 relaxation of the atoms in the DFT code, 6 cells to a run: 800 s on 16 vCPUs (Intel Xeon).", "HSE06 single point, 6 cells to a run: 104 s on 16 vCPUs (Intel Xeon).", "r²SCAN-D3 single point, 6 cells to a run: 271 s on 16 vCPUs (Intel Xeon)."]}